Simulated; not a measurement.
{"material": "I4/mcm AgAuF₄(112) on P6₃/mmc InSe(0001)", "family": "junctions of semiconductors and insulators", "design": {"substrate": "InSe", "film": "AgAuF4", "fit": 1}, "method": "One abrupt interface between two stoichiometric slabs in vacuum, at 0 K, with the film strained to the substrate. Indices are on the axes of each space group's standard setting. Each crystal was relaxed beforehand in r²SCAN+rVV10 in VASP. The learned potential PET-MAD ranked its faces and endings, and with D3 chose the arrangement, and but for magnetic metals and some other magnets set the film's thinning and inner displacements and each slab's far face, which DFT holds as they are. r²SCAN+rVV10 in our DFT code (PAW, 480 eV, dipole correction) relaxed up to 6 Å on each side of the interface, and the same atoms of each slab alone, for up to three pairs of endings. The values are those of the pair with the highest work of separation less the cost of its two cuts, which is the potential's less what the bare slabs gain in DFT. Band edges are those of the unstrained bulk crystals in HSE06, plus any spin–orbit shift from r²SCAN in VASP, lined up by the atoms' potentials in each slab's middle, and followed to the interface along any field there.", "check_against_measurements": {"summary": "The valence offsets were compared with published measurements on 103 pairs, whatever face was measured, and the conduction offsets on 40, many of them derived from measured gaps. They were 0.91 and 0.93 eV off (root mean square). Half of the valence offsets were within 0.38 eV, but 19 missed by over 1 eV, and the worst by 3.9 eV. Sorted afterwards, those with a face that is said to be made neutral by a partly filled plane, or with a warning of a field, did no better than predicting no change, and those with a gap of over 6 eV were about 1.2 eV off. The work and the dipole are unchecked. About a fifth of the library was added after this comparison: most of its magnets, ordered alloys and semimetals, every crystal of over 24 atoms, and those with Pr, Nd or a noble gas.", "properties": {"valence offset": {"bar": "missed, with a mean error in a change of 0.92 eV, against a bar of 0.35 and 1.76 for predicting no change", "least_change_taken_as_resolved": "0.95 eV"}, "conduction offset": {"bar": "missed, with a mean error in a change of 0.70 eV, against a bar of 0.35 and 1.42 for predicting no change", "least_change_taken_as_resolved": "0.95 eV"}}}, "known_limit": "Our DFT code often warns that a k-mesh, which is shifted off Γ, lacks the crystal's symmetry. For 107 bulk crystals with that warning, the HSE06 gaps were within 0.1 eV of VASP's. Its effect on the slabs is untested.", "warnings": ["Nothing tests how far the two crystals would react in time, or whether this interface could be grown. Other faces, endings or oxygen contents can give very different values."], "caution": "Some of these results are doubtful; see the notes after them.", "substrate": {"formula": "InSe", "space_group": "P6_3/mmc", "lattice_lengths_A": [4.026, 4.026, 16.911], "face": "(0001)", "cells_in_the_ending": 1, "outer_planes_before_relaxing": "Se, In at 1.3 Å", "on_the_relaxed_bare_face": "each element's outermost atom lies at a depth of 0.0 Å for Se and 1.3 Å for In", "hse06_gap_eV": 1.12, "r2scan_rvv10_gap_without_spin_orbit_coupling_eV": 0.81, "spin_orbit_coupling_included": true, "bare_ionisation_energy_eV": 5.69, "bare_electron_affinity_eV": 4.57}, "film": {"formula": "AgAuF4", "space_group": "I4/mcm", "lattice_lengths_A": [5.623, 5.623, 10.803], "face": "(112)", "cells_in_the_ending": 1, "outer_planes_before_relaxing": "F, F₂ at 1.1 Å, Ag₂Au₂F at 1.9 Å, F at 2.2 Å", "on_the_relaxed_bare_face": "each element's outermost atom lies at a depth of 0.0 Å for F, 1.9 Å for Au and 2.0 Å for Ag", "note": "The lattice lengths are the unstrained crystal's, and the bare levels the strained film's.", "hse06_gap_eV": 2.3, "r2scan_rvv10_gap_without_spin_orbit_coupling_eV": 1.03, "spin_orbit_coupling_included": true, "bare_ionisation_energy_eV": 8.07, "bare_electron_affinity_eV": 5.77}, "fit": "1 cell of AgAuF₄(112) on 4 of InSe(0001), with [11-1] along [1-100], in 56.1 Å² and 132 atoms; the film is strained by +4.0% and +1.2% in the plane and −1.9% along its normal", "values": {"valence_offset_eV": -1.69, "conduction_offset_eV": -0.51, "work_of_separation_J_per_m2": 0.32, "shortest_distance_across_A": 2.81, "interface_dipole_eV": 0.69, "alignment": "staggered (type II), with the lower conduction edge in AgAuF₄ and the higher valence edge in InSe"}, "standard_errors": {"valence_offset_eV": 0.2, "conduction_offset_eV": 0.2, "interface_dipole_eV": 0.2}, "definitions": {"valence_offset_eV": "The film's valence edge less the substrate's.", "conduction_offset_eV": "The film's conduction edge less the substrate's.", "work_of_separation_J_per_m2": "The energy to part the interface into two relaxed slabs, with the film still strained.", "shortest_distance_across_A": "The shortest distance between an atom of the substrate and one of the film.", "interface_dipole_eV": "How far joining raises the film's levels against the substrate's, from where a common vacuum level puts them.", "standard_errors": "Rough allowances for tied endings, a field in a slab, charge in r²SCAN's bands or a semimetal's gap on the k-mesh. They aren't statistical, and leave out the method's own error."}, "search": ["the learned potential PET-MAD, with D3's dispersion, relaxed 32 placings, and has a work of separation of 0.36 J/m² for this one", "InSe ends, before relaxing and in one cell of its face, in Se, In at 1.3 Å", "AgAuF₄ ends, before relaxing and in one cell of its face, in F, F₂ at 1.1 Å, Ag₂Au₂F at 1.9 Å, F at 2.2 Å"], "other_endings": [], "bonding": "shortest distance across 2.81 Å (F–Se, the film's atom first); contacts within 1.17 times their covalent radii and 0.7 Å of both atoms' shortest: none", "structure": {"cell_A": [[0.0, 6.973, 0.0], [-8.051, 0.0, 0.0], [0.0, 0.0, 60.48]], "symbols": "Se In In Se Se In In Se Se In In Se Se In In Se Se In In Se Se In In Se Se In In Se Se In In Se Se In In Se Se In In Se Se In In Se Se In In Se F F F F Ag Ag Au Au F F F F F F F F Ag Ag Au Au F F F F F F F F Ag Ag Au Au F F F F F F F F Ag Ag Au Au F F F F F F F F Ag Ag Au Au F F F F F F F F Ag Ag Au Au F F F F F F F F Ag Ag Au Au F F F F", "substrate_atoms": 48, "positions_from_the_learned_potential_A": [[-4.02, 2.33, 7.06], [-2.01, 1.17, 8.33], [-2.01, 1.16, 11.12], [-4.03, 2.32, 12.39], [-2.01, 1.16, 15.52], [-4.03, 2.32, 16.79], [-4.03, 2.32, 19.58], [-2.01, 1.16, 20.85], [-4.03, 2.32, 23.98], [-2.01, 1.16, 25.22], [-2.03, 1.12, 27.97], [-3.98, 2.27, 29.25], [-6.03, 5.82, 7.06], [-4.02, 4.66, 8.33], [-4.03, 4.65, 11.12], [-6.04, 5.81, 12.39], [-4.03, 4.65, 15.52], [-6.04, 5.81, 16.79], [-6.04, 5.81, 19.58], [-4.03, 4.65, 20.85], [-6.04, 5.81, 23.98], [-4.03, 4.65, 25.27], [-4.05, 4.63, 28.09], [-6.05, 5.87, 29.3], [-8.04, 2.33, 7.06], [-6.03, 1.17, 8.33], [-6.04, 1.16, 11.12], [0.0, 2.32, 12.39], [-6.04, 1.16, 15.52], [0.0, 2.32, 16.79], [0.0, 2.32, 19.58], [-6.04, 1.16, 20.85], [0.0, 2.32, 23.98], [-6.04, 1.17, 25.25], [-6.05, 1.18, 28.04], [-0.07, 2.27, 29.25], [-2.01, 5.82, 7.06], [-8.05, 4.66, 8.33], [0.0, 4.65, 11.12], [-2.01, 5.81, 12.39], [0.0, 4.65, 15.52], [-2.01, 5.81, 16.79], [-2.01, 5.81, 19.58], [0.0, 4.65, 20.85], [-2.01, 5.81, 23.98], [-8.05, 4.65, 25.27], [-0.0, 4.64, 28.1], [-2.02, 5.83, 29.3], [-6.1, 3.99, 53.42], [-3.42, 2.86, 52.07], [-0.68, 2.85, 52.09], [-6.06, 6.17, 51.77], [-7.99, 0.7, 51.43], [-4.16, 0.7, 51.4], [-6.07, 4.21, 51.54], [-2.04, 4.09, 51.49], [-6.07, 2.27, 51.26], [-0.67, 5.36, 50.9], [-3.39, 5.36, 50.88], [-2.04, 1.24, 50.21], [-6.04, 4.44, 49.58], [-7.44, 0.49, 49.08], [-4.67, 0.46, 49.02], [-2.04, 3.52, 48.61], [-4.02, 5.08, 48.38], [-0.03, 5.1, 48.38], [-2.02, 1.59, 48.3], [-6.06, 1.61, 48.27], [-2.0, 6.63, 48.02], [-4.68, 2.69, 47.43], [-7.43, 2.77, 47.53], [-6.05, 5.86, 47.11], [-2.01, 1.9, 46.37], [-3.38, 5.06, 46.05], [-0.62, 4.98, 45.94], [-6.2, 1.09, 45.45], [-8.04, 2.66, 45.18], [-4.04, 2.63, 45.15], [-6.04, 6.13, 45.17], [-2.02, 6.13, 45.17], [-5.87, 4.21, 44.88], [-0.65, 0.24, 44.28], [-3.41, 0.32, 44.39], [-2.02, 3.41, 43.96], [-6.03, 6.42, 43.23], [-7.4, 2.61, 42.91], [-4.65, 2.53, 42.8], [-2.18, 5.61, 42.31], [-4.02, 0.21, 42.04], [-0.01, 0.18, 42.01], [-2.01, 3.68, 42.03], [-6.04, 3.68, 42.02], [-1.85, 1.75, 41.74], [-4.68, 4.76, 41.14], [-7.43, 4.84, 41.24], [-6.05, 0.96, 40.82], [-2.01, 3.97, 40.09], [-3.38, 0.16, 39.77], [-0.62, 0.08, 39.66], [-6.2, 3.16, 39.17], [-8.04, 4.74, 38.9], [-4.04, 4.7, 38.87], [-6.04, 1.23, 38.88], [-2.02, 1.23, 38.88], [-5.87, 6.28, 38.6], [-0.65, 2.31, 38.0], [-3.41, 2.39, 38.1], [-2.02, 5.48, 37.68], [-6.03, 1.52, 36.94], [-7.43, 4.54, 36.52], [-4.66, 4.53, 36.5], [-2.03, 0.7, 35.99], [-3.97, 2.21, 35.71], [-0.05, 2.21, 35.69], [-2.03, 5.73, 35.74], [-6.05, 5.69, 35.77], [-2.01, 3.79, 35.43], [-4.66, 6.84, 35.0], [-7.43, 6.84, 35.02], [-6.03, 2.75, 34.51], [-2.03, 6.04, 33.8], [-3.37, 1.93, 33.1], [-0.65, 1.94, 33.09], [-6.05, 5.03, 32.93], [-7.96, 6.6, 32.66], [-4.13, 6.6, 32.65], [-6.04, 3.09, 32.59], [-2.02, 3.21, 32.5], [-6.04, 1.15, 32.22], [-0.64, 4.44, 31.89], [-3.4, 4.44, 31.89], [-6.05, 3.48, 30.71]], "relaxed_positions_A": [[-4.02, 2.33, 7.06], [-2.01, 1.17, 8.33], [-2.01, 1.16, 11.12], [-4.03, 2.32, 12.39], [-2.01, 1.16, 15.52], [-4.03, 2.32, 16.79], [-4.03, 2.32, 19.58], [-2.01, 1.16, 20.85], [-4.03, 2.32, 23.98], [-2.01, 1.16, 25.2], [-2.02, 1.13, 27.94], [-3.96, 2.28, 29.26], [-6.03, 5.82, 7.06], [-4.02, 4.66, 8.33], [-4.03, 4.65, 11.12], [-6.04, 5.81, 12.39], [-4.03, 4.65, 15.52], [-6.04, 5.81, 16.79], [-6.04, 5.81, 19.58], [-4.03, 4.65, 20.85], [-6.04, 5.81, 23.98], [-4.03, 4.65, 25.27], [-4.03, 4.66, 28.11], [-6.04, 5.91, 29.35], [-8.04, 2.33, 7.06], [-6.03, 1.17, 8.33], [-6.04, 1.16, 11.12], [0.0, 2.32, 12.39], [-6.04, 1.16, 15.52], [0.0, 2.32, 16.79], [0.0, 2.32, 19.58], [-6.04, 1.16, 20.85], [0.0, 2.32, 23.98], [-6.04, 1.17, 25.25], [-6.04, 1.21, 28.04], [-0.08, 2.28, 29.26], [-2.01, 5.82, 7.06], [-8.05, 4.66, 8.33], [0.0, 4.65, 11.12], [-2.01, 5.81, 12.39], [0.0, 4.65, 15.52], [-2.01, 5.81, 16.79], [-2.01, 5.81, 19.58], [0.0, 4.65, 20.85], [-2.01, 5.81, 23.98], [-8.05, 4.65, 25.27], [0.0, 4.66, 28.11], [-2.02, 5.86, 29.35], [-6.1, 3.96, 53.29], [-3.42, 2.83, 51.94], [-0.68, 2.82, 51.96], [-6.06, 6.14, 51.64], [-8.0, 0.67, 51.3], [-4.16, 0.68, 51.27], [-6.07, 4.19, 51.41], [-2.04, 4.06, 51.36], [-6.08, 2.24, 51.13], [-0.67, 5.33, 50.77], [-3.4, 5.34, 50.75], [-2.05, 1.21, 50.08], [-6.04, 4.41, 49.45], [-7.44, 0.47, 48.95], [-4.67, 0.43, 48.89], [-2.04, 3.5, 48.48], [-4.03, 5.05, 48.25], [-0.04, 5.07, 48.25], [-2.03, 1.56, 48.17], [-6.06, 1.58, 48.14], [-2.0, 6.6, 47.89], [-4.68, 2.66, 47.3], [-7.44, 2.74, 47.4], [-6.05, 5.83, 46.98], [-2.01, 1.87, 46.24], [-3.38, 5.04, 45.92], [-0.63, 4.95, 45.81], [-6.21, 1.06, 45.32], [-8.05, 2.64, 45.05], [-4.04, 2.6, 45.02], [-6.04, 6.1, 45.04], [-2.02, 6.11, 45.03], [-5.88, 4.18, 44.75], [-0.66, 0.21, 44.15], [-3.41, 0.29, 44.26], [-2.03, 3.38, 43.83], [-6.04, 6.39, 43.1], [-7.41, 2.59, 42.78], [-4.65, 2.5, 42.67], [-2.18, 5.58, 42.18], [-4.02, 0.19, 41.91], [-0.02, 0.15, 41.88], [-2.02, 3.65, 41.89], [-6.05, 3.66, 41.89], [-1.85, 1.73, 41.61], [-4.68, 4.73, 41.01], [-7.44, 4.81, 41.11], [-6.05, 0.93, 40.69], [-2.01, 3.94, 39.96], [-3.38, 0.14, 39.63], [-0.63, 0.05, 39.53], [-6.21, 3.13, 39.04], [-8.05, 4.71, 38.77], [-4.04, 4.67, 38.74], [-6.04, 1.2, 38.75], [-2.02, 1.21, 38.75], [-5.88, 6.25, 38.47], [-0.66, 2.28, 37.87], [-3.41, 2.36, 37.97], [-2.03, 5.45, 37.55], [-6.04, 1.49, 36.81], [-7.43, 4.55, 36.43], [-4.66, 4.54, 36.4], [-2.03, 0.7, 35.89], [-3.97, 2.2, 35.6], [-0.06, 2.2, 35.57], [-2.02, 5.74, 35.61], [-6.04, 5.69, 35.65], [-2.02, 3.8, 35.32], [-4.66, 6.82, 34.86], [-7.43, 6.83, 34.88], [-6.04, 2.78, 34.52], [-2.02, 6.07, 33.69], [-3.38, 1.88, 33.1], [-0.65, 1.88, 33.1], [-6.04, 5.02, 32.91], [-7.96, 6.59, 32.43], [-4.12, 6.6, 32.42], [-6.04, 3.09, 32.6], [-2.02, 3.15, 32.5], [-6.04, 1.15, 32.25], [-0.63, 4.39, 31.94], [-3.41, 4.38, 31.95], [-6.05, 3.46, 30.73]], "largest_force_eV_per_A": 0.024}, "notes_on_the_results": {"warnings": ["In r²SCAN's narrower gaps the two crystals' bands overlap, so charge that passes between them may make the offsets too small."]}, "run_times": ["structure search with the learned potential PET-MAD and D3 (132 atoms): 304 s on 16 vCPUs (Intel Xeon).", "r²SCAN+rVV10 potentials and edges of a bulk crystal in our DFT code, 2 runs (8 to 12 atoms): 5 to 8 s each on 16 vCPUs (AMD EPYC, Intel Xeon).", "HSE06 band edges of a bulk crystal in our DFT code, 2 runs (8 to 12 atoms): 8 to 14 s each on 16 vCPUs (AMD EPYC, Intel Xeon).", "r²SCAN+rVV10 relaxation of a slab in our DFT code, 3 runs (48 to 132 atoms): 32 to 260 s each on 16 vCPUs (AMD EPYC, Intel Xeon).", "r²SCAN+rVV10 single point of a slab in our DFT code, 3 runs (48 to 132 atoms): 51 to 332 s each on 16 vCPUs (AMD EPYC)."]}